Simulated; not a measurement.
{"formula": "Ra3AlO5", "space_group": "I4/mcm", "property": "Bader charges", "method": {"name": "r²SCAN, with Bader's analysis of the density", "program": "our DFT code", "known_error": "In our tests on over 100 crystals, our DFT code's and VASP's mean charges of an element differed by 0.01 e in the median, and by about 0.3 e at most, in perchlorates, where our DFT code's match a calculation with all the electrons."}, "notes": ["Sites are numbered by element in the order of the structure's list, and are given only where an element's atoms differ by 0.05 e or more.", "A Bader charge is not an oxidation state: in a salt it's usually smaller, and in an alloy it also counts how the atoms share the space.", "Our own script averages the atoms' charges, and gives any maximum of the density on a bond between two like atoms of a non-metal or metalloid to those atoms.", "Electrons between the atoms, as in an electride, count as an atom's unless the density has a maximum there.", "The values leave out spin–orbit coupling.", "The remaining notes are on the crystal's structure and ground state.", "Nearly all the compounds of Ra from which the hull is built are copies of like elements' compounds, so a missing competing phase is likelier than usual.", "r²SCAN can give a metal moments that are too large, or that the real one lacks, and can choose the wrong order."], "caution": "The crystal's structure or ground state is in some doubt; see the notes after the results.", "structure": {"cell": {"a": 7.445, "c": 11.885}, "sites": [["Ra", "4a", 0, 0, 0.25], ["Ra", "8h", 0.1779, 0.6779, 0], ["Al", "4b", 0, 0.5, 0.25], ["O", "4c", 0, 0, 0], ["O", "16l", 0.1314, 0.6314, 0.343]], "relaxed_in": "r²SCAN", "starting_structure": "a guess, made by putting other elements into another crystal's structure, with its cell estimated from like compounds, by learned potentials and a fit to DFT's volumes"}, "values": {"mean_charges_e": {"Ra": 1.6, "Al": 2.53, "O": -1.47}, "charges_of_unlike_sites_e": {"O1": -1.24, "O2": -1.52}, "mean_basin_volumes_Å3": {"Ra": 26.2, "Al": 3.5, "O": 16.5}}, "ground_state": {"method": "r²SCAN", "program": "our DFT code", "energy_above_hull_meV_per_atom": 48, "magnetic_order": "ferromagnetic"}, "notes_on_the_results": {"notes": ["The remaining notes are on the crystal's structure and ground state.", "The crystal's carriers and moments are those of holes in its anions' p bands. A functional without exact exchange spreads such holes too far, and so can a hybrid on the same symmetric structure. A real crystal would probably trap them, on single anions or in bonds between two, and not be a magnetic metal."]}, "run_times": {"this_property": ["Our DFT code, r²SCAN single point with Bader charges (18 atoms, 400 k-points, spin-polarised): 46 s on 16 vCPUs (Intel Xeon)."]}}